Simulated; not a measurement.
{"material": "amorphous Ge₂₄Sb₂₄Te₅₂", "family": "chalcogenide glasses", "design": {"Ge": 24, "As": 0, "Sb": 24, "Si": 0, "Ga": 0, "chalcogens": {"Te": 100}}, "nominal_atomic_percent": {"Ge": 24, "Sb": 24, "Te": 52.0}, "method": "One small cell of this glass, which a learned potential quenched from the melt. r²SCAN-D3 in the DFT code relaxed the atoms without spin, in a cell whose volume the potential had set, and HSE06 was run on the result. A gap lies between a cell's highest filled and lowest empty levels at Γ. The gap without tail states leaves about four orbitals per hundred atoms out of each band. The formation energy is from the elements' crystals, with no correction. The quench is many orders of magnitude faster than any real melt's, and the glass has no hydrogen or pores, so a deposited film may be denser or lighter. This composition may crystallise or unmix when it is really melted. In tests r²SCAN-D3 lowered the potential's resting cells by 20 to 75 meV/atom, so the potential's structures are approximate.", "check_against_measurements": "None of these values has been checked against measurements.", "atoms_in_the_cell": {"Ge": 19, "Sb": 18, "Te": 41}, "shows_crystalline_order": false, "formation_energy_ev_per_atom": 0.017, "r2scan_gap_ev": 0.492, "r2scan_gap_without_tail_states_ev": 0.95, "hse06_gap_ev": 0.668, "hse06_gap_without_tail_states_ev": 1.208, "relaxation": {"converged": true, "steps": 20, "energy_change_ev": -2.596, "largest_force_left_ev_per_angstrom": 0.036}, "structure_from_the_learned_potential": {"cubic_cell_side_angstrom": 13.617, "positions_angstrom": {"Ge": [[11.379, 7.761, 10.318], [10.131, 13.289, 0.307], [0.302, 0.598, 8.321], [7.009, 11.214, 0.442], [0.056, 1.175, 13.573], [0.021, 8.952, 7.231], [2.251, 11.744, 0.067], [0.554, 8.445, 2.418], [9.856, 1.397, 3.969], [2.32, 7.367, 4.636], [13.529, 6.364, 13.008], [5.229, 7.456, 6.409], [3.623, 10.59, 4.469], [10.449, 3.042, 2.118], [5.225, 11.713, 12.422], [8.682, 7.604, 7.288], [3.055, 1.469, 11.093], [5.487, 9.659, 9.307], [9.043, 12.593, 3.726]], "Sb": [[8.958, 9.756, 12.921], [4.463, 5.143, 13.135], [4.642, 3.188, 9.65], [13.323, 13.13, 5.9], [4.148, 3.706, 5.025], [7.52, 6.145, 10.979], [10.915, 11.445, 6.227], [12.949, 3.819, 10.019], [2.788, 1.053, 5.462], [8.397, 9.806, 3.949], [10.47, 9.492, 1.787], [9.336, 6.42, 1.18], [1.607, 3.932, 1.988], [9.066, 3.692, 6.743], [11.489, 6.028, 4.933], [6.96, 13.09, 5.585], [7.469, 1.894, 8.36], [2.197, 12.917, 9.698]], "Te": [[0.152, 12.485, 12.273], [6.218, 12.169, 10.099], [3.447, 9.822, 12.363], [2.311, 6.872, 0.748], [8.766, 6.604, 4.281], [10.229, 5.762, 11.98], [8.994, 13.068, 7.733], [10.106, 11.96, 11.69], [1.555, 10.969, 2.58], [11.169, 2.065, 13.337], [4.25, 0.19, 7.714], [1.675, 11.046, 6.568], [7.712, 13.594, 1.435], [4.346, 3.135, 2.291], [3.961, 5.9, 10.443], [0.379, 6.893, 10.361], [1.268, 3.057, 8.12], [12.289, 8.776, 4.741], [2.831, 7.236, 7.354], [3.988, 0.296, 13.371], [11.495, 2.262, 5.789], [6.428, 3.086, 11.91], [6.744, 5.631, 7.59], [8.089, 3.887, 1.378], [12.023, 5.291, 2.105], [4.444, 13.129, 3.725], [6.513, 7.2, 13.422], [6.135, 9.931, 6.593], [8.083, 8.783, 9.842], [7.384, 2.299, 4.766], [11.57, 12.19, 2.264], [0.632, 1.254, 2.499], [1.385, 4.774, 4.732], [11.951, 10.553, 8.69], [6.059, 9.762, 2.395], [8.888, 2.146, 10.704], [1.271, 3.153, 12.205], [11.828, 1.087, 9.794], [10.841, 6.125, 8.143], [12.87, 8.952, 0.001], [4.911, 6.753, 3.909]]}}, "structure_relaxed_by_dft": {"cubic_cell_side_angstrom": 13.617, "positions_angstrom": {"Ge": [[11.698, 7.756, 10.319], [9.85, 0.205, 0.474], [0.209, 0.675, 8.219], [7.008, 10.883, 0.711], [0.1, 1.317, 13.223], [0.338, 8.973, 7.492], [1.864, 11.628, 13.48], [13.284, 8.693, 1.847], [9.794, 1.269, 3.63], [2.398, 7.206, 4.396], [0.011, 6.492, 12.884], [5.22, 7.378, 6.372], [3.098, 10.367, 4.163], [11.344, 2.952, 2.232], [5.152, 11.364, 12.681], [8.848, 7.661, 7.403], [3.875, 0.366, 10.785], [5.452, 9.7, 9.498], [8.612, 12.614, 3.813]], "Sb": [[9.25, 9.882, 13.215], [4.345, 5.569, 13.158], [4.719, 2.827, 9.917], [13.141, 13.457, 5.726], [4.182, 3.659, 4.931], [7.23, 6.412, 11.101], [11.024, 11.523, 6.206], [13.117, 3.817, 10.16], [2.687, 0.998, 5.146], [8.795, 9.91, 4.31], [10.705, 9.929, 2.115], [9.704, 6.413, 1.157], [1.689, 4.068, 1.727], [8.583, 3.597, 6.798], [11.63, 5.824, 5.265], [6.832, 13.156, 5.761], [7.151, 1.759, 8.631], [2.062, 12.59, 9.269]], "Te": [[0.01, 12.66, 11.892], [6.081, 12.357, 10.411], [3.113, 9.808, 12.08], [2.337, 7.065, 0.93], [8.987, 6.546, 4.621], [10.351, 5.94, 11.927], [8.967, 12.884, 7.597], [9.833, 12.269, 11.953], [1.08, 11.025, 2.386], [11.343, 2.45, 13.182], [3.999, 0.32, 7.558], [1.484, 11.148, 6.248], [7.278, 13.345, 1.639], [4.457, 3.319, 2.151], [4.304, 6.526, 10.496], [0.67, 6.589, 10.24], [1.075, 3.166, 7.935], [13.043, 8.269, 5.017], [2.803, 6.941, 7.112], [3.834, 13.513, 13.573], [11.103, 2.164, 5.731], [6.375, 3.112, 12.253], [6.8, 5.858, 7.844], [8.764, 3.775, 1.626], [12.276, 5.59, 2.222], [4.175, 12.88, 3.598], [6.589, 7.135, 0.225], [5.777, 9.925, 6.763], [8.019, 8.959, 10.092], [7.159, 2.281, 4.738], [11.533, 12.653, 2.201], [0.69, 1.285, 2.13], [1.435, 4.551, 4.534], [11.849, 10.394, 8.585], [6.345, 9.59, 2.865], [8.73, 2.48, 10.821], [1.594, 3.093, 12.015], [11.801, 0.963, 9.813], [10.743, 5.9, 8.311], [13.039, 9.159, 12.736], [5.239, 6.459, 3.946]]}}, "run_times": ["a learned potential's quench at 0.5 K/ps in LAMMPS, 4 melts to a run, 4 runs (400 atoms): 6,516 to 6,586 s each on 4 vCPUs (AMD EPYC).", "a learned potential's quench of 6 small cells in LAMMPS (83 atoms): 302 s on 4 vCPUs (AMD EPYC).", "r²SCAN-D3 relaxation, 6 runs (78 to 83 atoms): 138 to 983 s each on 16 vCPUs (AMD EPYC, Intel Xeon).", "r²SCAN-D3 single point, 6 runs (78 to 83 atoms): 10 to 17 s each on 16 vCPUs (AMD EPYC).", "HSE06 single point, 6 runs (78 to 83 atoms): 31 to 134 s each on 16 vCPUs (AMD EPYC, Intel Xeon)."]}